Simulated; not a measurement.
{"material": "F-43m YPtSb(110) on F-43m ZnS(110)", "family": "junctions of semiconductors and insulators", "design": {"substrate": "ZnS", "film": "YPtSb", "fit": 1}, "method": "One abrupt interface between two stoichiometric slabs in vacuum, at 0 K, with the film strained to the substrate. Indices are on the axes of each space group's standard setting. Each crystal was relaxed beforehand in r²SCAN+rVV10 in VASP. The learned potential PET-MAD ranked its faces and endings, and with D3 chose the arrangement, and but for magnetic metals and some other magnets set the film's thinning and inner displacements and each slab's far face, which DFT holds as they are. r²SCAN+rVV10 in our DFT code (PAW, 480 eV, dipole correction) relaxed up to 6 Å on each side of the interface, and the same atoms of each slab alone, for up to three pairs of endings. The values are those of the pair with the highest work of separation less the cost of its two cuts, which is the potential's less what the bare slabs gain in DFT. Band edges are those of the unstrained bulk crystals in HSE06, plus any spin–orbit shift from r²SCAN in VASP, lined up by the atoms' potentials in each slab's middle, and followed to the interface along any field there.", "check_against_measurements": {"summary": "The valence offsets were compared with published measurements on 103 pairs, whatever face was measured, and the conduction offsets on 40, many of them derived from measured gaps. They were 0.91 and 0.93 eV off (root mean square). Half of the valence offsets were within 0.38 eV, but 19 missed by over 1 eV, and the worst by 3.9 eV. Sorted afterwards, those with a face that is said to be made neutral by a partly filled plane, or with a warning of a field, did no better than predicting no change, and those with a gap of over 6 eV were about 1.2 eV off. The work and the dipole are unchecked. About a fifth of the library was added after this comparison: most of its magnets, ordered alloys and semimetals, every crystal of over 24 atoms, and those with Pr, Nd or a noble gas.", "properties": {"valence offset": {"bar": "missed, with a mean error in a change of 0.92 eV, against a bar of 0.35 and 1.76 for predicting no change", "least_change_taken_as_resolved": "0.95 eV"}, "conduction offset": {"bar": "missed, with a mean error in a change of 0.70 eV, against a bar of 0.35 and 1.42 for predicting no change", "least_change_taken_as_resolved": "0.95 eV"}}}, "known_limit": "Our DFT code often warns that a k-mesh, which is shifted off Γ, lacks the crystal's symmetry. For 107 bulk crystals with that warning, the HSE06 gaps were within 0.1 eV of VASP's. Its effect on the slabs is untested.", "warnings": ["Nothing tests how far the two crystals would react in time, or whether this interface could be grown. Other faces, endings or oxygen contents can give very different values."], "caution": "Some of these results are doubtful; see the notes after them.", "substrate": {"formula": "ZnS", "space_group": "F-43m", "lattice_lengths_A": [5.37, 5.37, 5.37], "face": "(110)", "cells_in_the_ending": 1, "outer_planes_before_relaxing": "ZnS, ZnS at 1.9 Å", "on_the_relaxed_bare_face": "each element's outermost atom lies at a depth of 0.0 Å for S and 0.6 Å for Zn", "hse06_gap_eV": 3.4, "r2scan_rvv10_gap_without_spin_orbit_coupling_eV": 2.7, "spin_orbit_coupling_included": true, "bare_ionisation_energy_eV": 6.79, "bare_electron_affinity_eV": 3.39}, "film": {"formula": "YPtSb", "space_group": "F-43m", "lattice_lengths_A": [6.566, 6.566, 6.566], "face": "(110)", "cells_in_the_ending": 1, "outer_planes_before_relaxing": "YPtSb, YPtSb at 2.3 Å", "on_the_relaxed_bare_face": "each element's outermost atom lies at a depth of 0.0 Å for Sb, 0.1 Å for Y and 0.3 Å for Pt", "note": "The lattice lengths are the unstrained crystal's, and the bare levels the strained film's.", "hse06_gap_eV": 0.64, "r2scan_rvv10_gap_without_spin_orbit_coupling_eV": 0.53, "spin_orbit_coupling_included": true, "bare_ionisation_energy_eV": 3.65, "bare_electron_affinity_eV": 3.01}, "fit": "2 cells of YPtSb(110) on 3 of ZnS(110), with [001] along [1-1-2], in 61.2 Å² and 120 atoms; the film is strained by +0.2% and +0.2% in the plane and +0.0% along its normal", "values": {"valence_offset_eV": 2.24, "conduction_offset_eV": -0.52, "work_of_separation_J_per_m2": 0.84, "shortest_distance_across_A": 2.56, "interface_dipole_eV": -0.9, "alignment": "straddling (type I), with the lower conduction edge in YPtSb and the higher valence edge in YPtSb"}, "standard_errors": {}, "definitions": {"valence_offset_eV": "The film's valence edge less the substrate's.", "conduction_offset_eV": "The film's conduction edge less the substrate's.", "work_of_separation_J_per_m2": "The energy to part the interface into two relaxed slabs, with the film still strained.", "shortest_distance_across_A": "The shortest distance between an atom of the substrate and one of the film.", "interface_dipole_eV": "How far joining raises the film's levels against the substrate's, from where a common vacuum level puts them."}, "search": ["the learned potential PET-MAD, with D3's dispersion, relaxed 32 placings, and has a work of separation of 0.94 J/m² for this one", "ZnS ends, before relaxing and in one cell of its face, in ZnS, ZnS at 1.9 Å", "YPtSb ends, before relaxing and in one cell of its face, in YPtSb, YPtSb at 2.3 Å"], "other_endings": [], "bonding": "shortest distance across 2.56 Å (Pt–S, the film's atom first); contacts within 1.17 times their covalent radii and 0.7 Å of both atoms' shortest: Pt–S 1.6 per nm² at 2.56 Å, Pt–Zn 1.6 per nm² at 2.62 Å, Y–S 4.9 per nm² at 2.64–3.21 Å, Sb–Zn 3.3 per nm² at 2.66–2.84 Å", "structure": {"cell_A": [[3.798, 5.37, 0.0], [-7.595, 5.37, 0.0], [0.0, 0.0, 53.76]], "symbols": "Zn S Zn S Zn S Zn S Zn S Zn S Zn S Zn S Zn S Zn S Zn S Zn S Zn S Zn S Zn S Zn S Zn S Zn S Zn S Zn S Zn S Zn S Zn S Zn S Zn S Zn S Zn S Zn S Zn S Zn S Y Pt Sb Y Pt Sb Y Pt Sb Y Pt Sb Y Pt Sb Y Pt Sb Y Pt Sb Y Pt Sb Y Pt Sb Y Pt Sb Y Pt Sb Y Pt Sb Y Pt Sb Y Pt Sb Y Pt Sb Y Pt Sb Y Pt Sb Y Pt Sb Y Pt Sb Y Pt Sb", "substrate_atoms": 60, "positions_from_the_learned_potential_A": [[-1.9, 8.44, 7.14], [-3.8, 4.12, 6.58], [-3.8, 5.37, 8.52], [-1.9, 6.71, 8.62], [-1.9, 8.07, 10.52], [-3.8, 9.42, 10.47], [-3.8, 5.37, 12.39], [-1.9, 6.71, 12.39], [-1.9, 8.06, 14.29], [-3.8, 4.03, 14.29], [-3.8, 5.37, 16.19], [-1.9, 6.71, 16.19], [-1.9, 8.06, 18.09], [-3.8, 9.4, 18.09], [-3.79, 5.34, 20.0], [-1.91, 6.71, 19.96], [-1.97, 8.18, 21.74], [-3.75, 9.6, 21.96], [-3.87, 5.36, 23.84], [-2.0, 6.71, 23.53], [1.9, 3.07, 7.14], [-3.8, 9.49, 6.58], [-3.8, 10.74, 8.52], [-5.7, 6.71, 8.62], [1.9, 2.7, 10.52], [0.0, 4.05, 10.47], [-3.8, 10.74, 12.39], [-5.7, 6.71, 12.39], [1.9, 2.69, 14.29], [-3.8, 9.4, 14.29], [0.0, 0.0, 16.19], [-5.7, 6.71, 16.19], [-5.7, 8.06, 18.09], [0.0, 4.03, 18.09], [0.02, 0.05, 19.97], [-5.65, 6.74, 19.99], [-5.54, 8.1, 21.87], [-0.05, 3.82, 21.79], [-7.08, 5.32, 24.07], [-5.5, 7.06, 23.87], [-1.9, 3.07, 7.14], [-0.0, 4.12, 6.58], [0.0, 5.37, 8.52], [-1.9, 1.34, 8.62], [-1.9, 2.7, 10.52], [-3.8, 4.05, 10.47], [-0.0, 5.37, 12.39], [1.9, 6.71, 12.39], [-1.9, 2.69, 14.29], [-0.0, 4.03, 14.29], [-0.0, 5.37, 16.19], [1.9, 6.71, 16.19], [-1.9, 2.69, 18.09], [-3.8, 4.03, 18.09], [-0.03, 5.33, 19.97], [1.86, 6.69, 20.03], [-2.0, 2.55, 22.03], [-3.81, 4.02, 21.93], [-0.14, 5.58, 23.15], [1.73, 6.44, 23.95], [-5.75, 5.56, 47.08], [-2.88, 5.59, 46.89], [-3.86, 8.25, 47.18], [-1.94, 6.93, 44.76], [-2.89, 9.63, 44.78], [-3.87, 4.21, 44.76], [-5.76, 5.57, 42.45], [-2.91, 5.57, 42.45], [-3.86, 8.25, 42.45], [-1.96, 6.91, 40.13], [-2.91, 9.6, 40.13], [-3.86, 4.23, 40.13], [-5.76, 5.57, 37.81], [-2.91, 5.57, 37.81], [-3.86, 8.25, 37.81], [-1.96, 6.91, 35.49], [-2.91, 9.6, 35.49], [-3.86, 4.23, 35.49], [-5.76, 5.57, 33.17], [-2.91, 5.57, 33.17], [-3.86, 8.25, 33.17], [-1.96, 6.91, 30.84], [-2.91, 9.6, 30.84], [-3.86, 4.23, 30.84], [-5.73, 5.57, 28.58], [-2.88, 5.58, 28.5], [-3.87, 8.24, 28.54], [-2.0, 6.93, 26.16], [-3.0, 9.59, 26.36], [-3.94, 4.16, 26.23], [-1.96, 2.88, 47.08], [0.91, 2.91, 46.89], [-0.06, 5.57, 47.18], [1.85, 4.25, 44.76], [0.91, 6.94, 44.78], [-0.07, 1.53, 44.76], [-1.96, 2.88, 42.45], [0.89, 2.88, 42.45], [-0.06, 5.57, 42.45], [1.84, 4.23, 40.13], [0.89, 6.91, 40.13], [-0.06, 1.54, 40.13], [-1.96, 2.88, 37.81], [0.89, 2.88, 37.81], [-0.06, 5.57, 37.81], [1.84, 4.23, 35.49], [0.89, 6.91, 35.49], [-0.06, 1.54, 35.49], [-1.96, 2.88, 33.17], [0.89, 2.88, 33.17], [-0.06, 5.57, 33.17], [1.84, 4.23, 30.84], [0.89, 6.91, 30.84], [-0.06, 1.54, 30.84], [-1.99, 2.88, 28.52], [0.93, 2.94, 28.52], [-0.05, 5.55, 28.47], [1.82, 3.92, 25.92], [0.88, 6.73, 26.26], [-0.14, 1.46, 26.49]], "relaxed_positions_A": [[-1.9, 8.44, 7.14], [-3.8, 4.12, 6.58], [-3.8, 5.37, 8.52], [-1.9, 6.71, 8.62], [-1.9, 8.07, 10.52], [-3.8, 9.42, 10.47], [-3.8, 5.37, 12.39], [-1.9, 6.71, 12.39], [-1.9, 8.06, 14.29], [-3.8, 4.03, 14.29], [-3.8, 5.37, 16.19], [-1.9, 6.71, 16.19], [-1.9, 8.06, 18.09], [-3.8, 9.4, 18.09], [-3.78, 5.35, 20.01], [-1.9, 6.71, 19.96], [-1.96, 8.19, 21.75], [-3.74, 9.6, 21.97], [-3.87, 5.37, 23.85], [-1.99, 6.72, 23.53], [1.9, 3.07, 7.14], [-3.8, 9.49, 6.58], [-3.8, 10.74, 8.52], [-5.7, 6.71, 8.62], [1.9, 2.7, 10.52], [0.0, 4.05, 10.47], [-3.8, 10.74, 12.39], [-5.7, 6.71, 12.39], [1.9, 2.69, 14.29], [-3.8, 9.4, 14.29], [0.0, 0.0, 16.19], [-5.7, 6.71, 16.19], [-5.7, 8.06, 18.09], [0.0, 4.03, 18.09], [0.02, 0.06, 19.99], [-5.65, 6.74, 20.0], [-5.55, 8.12, 21.88], [-0.07, 3.81, 21.8], [-7.18, 5.45, 24.06], [-5.48, 7.07, 23.88], [-1.9, 3.07, 7.14], [-0.0, 4.12, 6.58], [0.0, 5.37, 8.52], [-1.9, 1.34, 8.62], [-1.9, 2.7, 10.52], [-3.8, 4.05, 10.47], [0.0, 5.37, 12.39], [1.9, 6.71, 12.39], [-1.9, 2.69, 14.29], [0.0, 4.03, 14.29], [0.0, 5.37, 16.19], [1.9, 6.71, 16.19], [-1.9, 2.69, 18.09], [-3.8, 4.03, 18.09], [-0.03, 5.33, 19.98], [1.85, 6.68, 20.0], [-2.02, 2.53, 22.01], [-3.81, 4.03, 21.93], [-0.15, 5.52, 23.23], [1.75, 6.43, 23.88], [-5.74, 5.56, 47.08], [-2.87, 5.58, 46.89], [-3.84, 8.24, 47.18], [-1.93, 6.92, 44.76], [-2.87, 9.62, 44.78], [-3.85, 4.21, 44.76], [-5.74, 5.56, 42.45], [-2.89, 5.56, 42.45], [-3.84, 8.25, 42.45], [-1.94, 6.9, 40.13], [-2.89, 9.59, 40.13], [-3.84, 4.22, 40.13], [-5.74, 5.56, 37.81], [-2.89, 5.56, 37.81], [-3.84, 8.25, 37.81], [-1.94, 6.9, 35.49], [-2.89, 9.59, 35.49], [-3.84, 4.22, 35.49], [-5.74, 5.56, 33.16], [-2.89, 5.56, 33.16], [-3.84, 8.25, 33.16], [-1.94, 6.9, 30.84], [-2.89, 9.59, 30.84], [-3.84, 4.22, 30.84], [-5.72, 5.55, 28.53], [-2.87, 5.58, 28.54], [-3.88, 8.23, 28.52], [-1.97, 6.92, 26.16], [-2.98, 9.59, 26.35], [-3.91, 4.14, 26.2], [-1.94, 2.87, 47.08], [0.93, 2.9, 46.89], [-0.04, 5.56, 47.18], [1.87, 4.24, 44.76], [0.93, 6.93, 44.78], [-0.05, 1.52, 44.76], [-1.94, 2.88, 42.45], [0.91, 2.88, 42.45], [-0.04, 5.56, 42.45], [1.86, 4.22, 40.13], [0.91, 6.9, 40.13], [-0.04, 1.53, 40.13], [-1.94, 2.88, 37.81], [0.91, 2.88, 37.81], [-0.04, 5.56, 37.81], [1.86, 4.22, 35.49], [0.91, 6.9, 35.49], [-0.04, 1.53, 35.49], [-1.94, 2.88, 33.16], [0.91, 2.88, 33.16], [-0.04, 5.56, 33.16], [1.86, 4.22, 30.84], [0.91, 6.9, 30.84], [-0.04, 1.53, 30.84], [-2.0, 2.87, 28.52], [0.94, 2.9, 28.56], [-0.04, 5.5, 28.46], [1.79, 3.96, 25.94], [0.87, 6.72, 26.27], [-0.15, 1.5, 26.45]], "largest_force_eV_per_A": 0.074}, "notes_on_the_results": {"warnings": ["The joined cell has next to no gap in r²SCAN, so the offsets depend on how the states there are filled."]}, "run_times": ["structure search with the learned potential PET-MAD and D3 (120 atoms): 155 s on 16 vCPUs (AMD EPYC).", "r²SCAN+rVV10 potentials and edges of a bulk crystal in our DFT code, 2 runs (2 to 3 atoms): 4 to 6 s each on 16 vCPUs (AMD EPYC).", "HSE06 band edges of a bulk crystal in our DFT code, 2 runs (2 to 3 atoms): 9 s each on 16 vCPUs (AMD EPYC, Intel Xeon).", "r²SCAN+rVV10 relaxation of a slab in our DFT code, 3 runs (60 to 120 atoms): 21 to 310 s each on 16 vCPUs (AMD EPYC).", "r²SCAN+rVV10 single point of a slab in our DFT code, 3 runs (60 to 120 atoms): 25 to 105 s each on 16 vCPUs (AMD EPYC, Intel Xeon)."]}